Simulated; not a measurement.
{"material": "C2/m MgMoO₄(110) on I4/mmm BaO₂(110)", "family": "junctions of semiconductors and insulators", "design": {"substrate": "BaO2", "film": "MgMoO4", "fit": 1}, "method": "One abrupt interface between two stoichiometric slabs in vacuum, at 0 K, with the film strained to the substrate. Indices are on the axes of each space group's standard setting. Each crystal was relaxed beforehand in r²SCAN+rVV10 in VASP. The learned potential PET-MAD ranked its faces and endings, and with D3 chose the arrangement, and but for magnetic metals and some other magnets set the film's thinning and inner displacements and each slab's far face, which DFT holds as they are. r²SCAN+rVV10 in our DFT code (PAW, 480 eV, dipole correction) relaxed up to 6 Å on each side of the interface, and the same atoms of each slab alone, for up to three pairs of endings. The values are those of the pair with the highest work of separation less the cost of its two cuts, which is the potential's less what the bare slabs gain in DFT. Band edges are those of the unstrained bulk crystals in HSE06, plus any spin–orbit shift from r²SCAN in VASP, lined up by the atoms' potentials in each slab's middle, and followed to the interface along any field there.", "check_against_measurements": {"summary": "The valence offsets were compared with published measurements on 103 pairs, whatever face was measured, and the conduction offsets on 40, many of them derived from measured gaps. They were 0.91 and 0.93 eV off (root mean square). Half of the valence offsets were within 0.38 eV, but 19 missed by over 1 eV, and the worst by 3.9 eV. Sorted afterwards, those with a face that is said to be made neutral by a partly filled plane, or with a warning of a field, did no better than predicting no change, and those with a gap of over 6 eV were about 1.2 eV off. The work and the dipole are unchecked. About a fifth of the library was added after this comparison: most of its magnets, ordered alloys and semimetals, every crystal of over 24 atoms, and those with Pr, Nd or a noble gas.", "properties": {"valence offset": {"bar": "missed, with a mean error in a change of 0.92 eV, against a bar of 0.35 and 1.76 for predicting no change", "least_change_taken_as_resolved": "0.95 eV"}, "conduction offset": {"bar": "missed, with a mean error in a change of 0.70 eV, against a bar of 0.35 and 1.42 for predicting no change", "least_change_taken_as_resolved": "0.95 eV"}}}, "known_limit": "Our DFT code often warns that a k-mesh, which is shifted off Γ, lacks the crystal's symmetry. For 107 bulk crystals with that warning, the HSE06 gaps were within 0.1 eV of VASP's. Its effect on the slabs is untested.", "warnings": ["Nothing tests how far the two crystals would react in time, or whether this interface could be grown. Other faces, endings or oxygen contents can give very different values."], "substrate": {"formula": "BaO2", "space_group": "I4/mmm", "lattice_lengths_A": [3.79, 3.79, 6.813], "face": "(110)", "cells_in_the_ending": 1, "outer_planes_before_relaxing": "BaO₂, BaO₂ at 2.7 Å", "on_the_relaxed_bare_face": "each element's outermost atom lies at a depth of 0.0 Å for O and 0.0 Å for Ba", "hse06_gap_eV": 3.86, "r2scan_rvv10_gap_without_spin_orbit_coupling_eV": 2.68, "spin_orbit_coupling_included": true, "bare_ionisation_energy_eV": 4.48, "bare_electron_affinity_eV": 0.63}, "film": {"formula": "MgMoO4", "space_group": "C2/m", "lattice_lengths_A": [10.24, 9.211, 7.018], "face": "(110)", "cells_in_the_ending": 1, "outer_planes_before_relaxing": "O₂, Mg₂O₄ at 0.6 Å, Mo₂ at 1.0 Å, O₃ at 2.6 Å", "on_the_relaxed_bare_face": "each element's outermost atom lies at a depth of 0.0 Å for O, 0.5 Å for Mg and 0.9 Å for Mo", "note": "The lattice lengths are the unstrained crystal's, and the bare levels the strained film's.", "hse06_gap_eV": 5.12, "r2scan_rvv10_gap_without_spin_orbit_coupling_eV": 4.03, "spin_orbit_coupling_included": true, "bare_ionisation_energy_eV": 8.07, "bare_electron_affinity_eV": 2.95}, "fit": "2 cells of MgMoO₄(110) on 5 of BaO₂(110), with [1-10] along [001], in 91.3 Å² and 249 atoms; the film is strained by −0.3% and −2.9% in the plane and +1.5% along its normal", "values": {"valence_offset_eV": -2.19, "conduction_offset_eV": -0.93, "work_of_separation_J_per_m2": 0.58, "shortest_distance_across_A": 2.08, "interface_dipole_eV": 1.39, "alignment": "staggered (type II), with the lower conduction edge in MgMoO₄ and the higher valence edge in BaO₂"}, "standard_errors": {}, "definitions": {"valence_offset_eV": "The film's valence edge less the substrate's.", "conduction_offset_eV": "The film's conduction edge less the substrate's.", "work_of_separation_J_per_m2": "The energy to part the interface into two relaxed slabs, with the film still strained.", "shortest_distance_across_A": "The shortest distance between an atom of the substrate and one of the film.", "interface_dipole_eV": "How far joining raises the film's levels against the substrate's, from where a common vacuum level puts them."}, "search": ["the learned potential PET-MAD, with D3's dispersion, relaxed 32 placings, and has a work of separation of 0.60 J/m² for this one", "BaO₂ ends, before relaxing and in one cell of its face, in BaO₂, BaO₂ at 2.7 Å", "MgMoO₄ ends, before relaxing and in one cell of its face, in O₂, Mg₂O₄ at 0.6 Å, Mo₂ at 1.0 Å, O₃ at 2.6 Å"], "other_endings": [], "bonding": "shortest distance across 2.08 Å (Mg–O, the film's atom first); contacts within 1.17 times their covalent radii and 0.7 Å of both atoms' shortest: Mg–O 2.2 per nm² at 2.08–2.09 Å, O–Ba 7.7 per nm² at 2.80–3.25 Å, Mo–Ba 1.1 per nm² at 3.55 Å, Mg–Ba 2.2 per nm² at 3.62–3.71 Å", "structure": {"cell_A": [[-5.354, 4.213, 0.0], [-10.964, -8.425, 0.0], [0.0, 0.0, 51.2]], "symbols": "Ba O O Ba O O Ba O O Ba O O Ba O O Ba O O Ba O O Ba O O Ba O O Ba O O Ba O O Ba O O Ba O O Ba O O Ba O O Ba O O Ba O O Ba O O Ba O O Ba O O Ba O O Ba O O Ba O O Ba O O Ba O O Ba O O Ba O O Ba O O Ba O O Ba O O Ba O O Ba O O Ba O O Ba O O Ba O O O O Mg O O Mg O O Mo Mo O O O O Mo Mo O O Mg O O Mg O O O O Mg O O Mg O O Mo Mo O O O O Mo Mo O O Mg O O Mg O O O O Mg O O Mg O O Mo Mo O O O O Mo Mo O O Mg O O Mg O O O O Mg O O Mg O O Mo Mo O O O O Mo Mo O O Mg O O Mg O O O O Mg O O Mg O O Mo Mo O O O O Mo Mo O O Mg O O Mg O O O O Mg O O Mg O O Mo Mo O O O O Mo Mo O O Mg O O Mg O O", "substrate_atoms": 105, "positions_from_the_learned_potential_A": [[-7.65, -4.22, 6.86], [-9.74, -2.56, 6.87], [-10.91, -1.65, 6.87], [-10.33, -2.11, 9.51], [-7.06, -4.67, 9.47], [-8.23, -3.75, 9.48], [-11.98, -4.21, 12.19], [-9.74, -2.57, 12.19], [-10.91, -1.65, 12.19], [-10.33, -2.11, 14.87], [-7.06, -4.67, 14.87], [-8.23, -3.75, 14.87], [-11.98, -4.21, 17.55], [-9.74, -2.57, 17.55], [-10.91, -1.65, 17.55], [-10.33, -2.1, 20.23], [-7.09, -4.67, 20.27], [-8.27, -3.78, 20.33], [-12.06, -4.22, 23.04], [-9.85, -2.47, 23.54], [-10.89, -1.71, 22.79], [-8.67, -0.0, 6.86], [-5.41, -2.56, 6.87], [-6.57, -1.65, 6.87], [-5.99, -2.11, 9.51], [-8.08, -0.46, 9.47], [-9.25, 0.46, 9.48], [-7.65, -4.21, 12.19], [-5.41, -2.57, 12.19], [-6.58, -1.65, 12.19], [-5.99, -2.11, 14.87], [-8.08, -0.46, 14.87], [-9.25, 0.46, 14.87], [-7.65, -4.21, 17.55], [-5.41, -2.57, 17.55], [-6.58, -1.65, 17.55], [-6.0, -2.11, 20.25], [-8.12, -0.47, 20.24], [-9.27, 0.46, 20.2], [-7.59, -4.2, 23.05], [-5.41, -2.53, 22.86], [-6.58, -1.64, 22.78], [-4.33, -0.0, 6.86], [-6.43, 1.65, 6.87], [-2.24, -1.65, 6.87], [-7.01, 2.1, 9.51], [-3.75, -0.46, 9.47], [-4.92, 0.46, 9.48], [-8.67, 0.0, 12.19], [-6.43, 1.65, 12.19], [-2.24, -1.65, 12.19], [-7.01, 2.11, 14.87], [-3.75, -0.46, 14.87], [-4.92, 0.46, 14.87], [-8.67, 0.0, 17.55], [-6.43, 1.65, 17.55], [-2.24, -1.65, 17.55], [-7.01, 2.12, 20.25], [-3.76, -0.45, 20.22], [-4.93, 0.46, 20.21], [-8.69, 0.05, 22.9], [-6.45, 1.69, 22.82], [-2.26, -1.63, 22.81], [-5.35, 4.21, 6.86], [-13.06, -6.78, 6.87], [-3.26, 2.56, 6.87], [-2.68, 2.1, 9.51], [-15.73, -4.67, 9.47], [-0.58, 0.46, 9.48], [-4.33, 0.0, 12.19], [-2.09, 1.65, 12.19], [-3.26, 2.57, 12.19], [-2.68, 2.11, 14.87], [-4.77, 3.75, 14.87], [-0.59, 0.46, 14.87], [-4.33, 0.0, 17.55], [-2.09, 1.65, 17.55], [-3.26, 2.57, 17.55], [-2.68, 2.11, 20.24], [-15.72, -4.64, 20.25], [-11.52, -7.92, 20.25], [-4.36, 0.01, 22.88], [-13.06, -6.74, 22.8], [-3.3, 2.52, 22.78], [-11.98, -4.22, 6.86], [-14.08, -2.56, 6.87], [-9.89, -5.86, 6.87], [-9.31, -6.32, 9.51], [-11.4, -4.67, 9.47], [-12.57, -3.75, 9.48], [0.0, 0.0, 12.19], [-14.08, -2.57, 12.19], [-9.89, -5.86, 12.19], [-9.31, -6.32, 14.87], [-11.4, -4.67, 14.87], [-12.57, -3.75, 14.87], [0.0, 0.0, 17.55], [-14.08, -2.57, 17.55], [-9.89, -5.86, 17.55], [-9.3, -6.33, 20.24], [-11.37, -4.64, 20.35], [-12.56, -3.75, 20.29], [-0.02, 0.01, 23.0], [-8.87, -6.62, 22.96], [-9.8, -5.77, 23.78], [-5.72, -3.59, 44.34], [-5.59, -0.82, 43.97], [-4.23, -2.35, 43.81], [-2.96, -0.78, 44.05], [-8.18, -2.32, 43.76], [-4.32, 0.74, 43.6], [-8.16, 0.48, 43.9], [-5.74, 2.16, 43.65], [-6.72, -4.74, 43.47], [-7.27, -0.89, 43.29], [-4.22, -2.64, 41.83], [-6.81, -4.28, 41.78], [-4.59, 0.74, 41.64], [-7.12, -0.89, 41.55], [-4.0, -2.6, 40.11], [-4.57, 1.3, 40.0], [-10.82, -1.36, 39.85], [-8.42, 0.28, 39.52], [-6.96, -4.23, 39.72], [-3.12, -1.15, 39.7], [-8.32, -2.68, 39.57], [-7.06, -1.14, 39.5], [-5.63, -2.66, 39.26], [-5.59, 0.19, 39.04], [-7.11, -4.2, 37.56], [-7.07, -1.35, 37.34], [-5.64, -2.87, 37.1], [-4.37, -1.28, 37.0], [-9.65, -2.76, 36.94], [-5.75, 0.24, 36.94], [-9.55, -0.01, 36.89], [-7.25, 1.57, 36.84], [-2.64, -1.1, 36.58], [-8.66, -1.42, 36.43], [-5.74, -3.06, 35.09], [-2.59, -0.64, 34.9], [-6.07, 0.24, 34.9], [-8.39, -1.56, 34.71], [-5.48, -3.21, 33.38], [-6.02, 0.69, 33.22], [-6.76, 2.23, 32.96], [-9.94, -0.4, 32.92], [-2.91, -0.65, 32.87], [-4.49, -1.86, 32.86], [-4.29, 0.87, 32.8], [-8.5, -1.76, 32.7], [-7.07, -3.28, 32.46], [-7.03, -0.43, 32.24], [-3.07, -0.6, 30.76], [-8.51, -1.96, 30.54], [-7.1, -3.52, 30.32], [-5.82, -1.97, 30.23], [-5.54, 0.75, 30.12], [-7.18, -0.41, 30.17], [-11.04, -0.71, 30.19], [-8.66, 0.94, 29.96], [-4.09, -1.73, 29.84], [-10.1, -2.03, 29.6], [-7.07, -3.84, 28.27], [-4.06, -1.13, 28.21], [-7.27, -0.32, 28.09], [-9.89, -1.99, 27.86], [-6.85, -3.75, 26.55], [-7.34, 0.17, 26.42], [-8.17, 1.71, 26.22], [-11.31, -0.82, 25.76], [-4.31, -1.17, 26.31], [-5.93, -2.29, 26.18], [-5.63, 0.36, 25.78], [-9.91, -2.27, 25.63], [-3.06, 0.4, 25.79], [-8.35, -0.93, 25.5], [-11.2, -7.8, 44.34], [-11.08, -5.03, 43.97], [-9.71, -6.57, 43.81], [-8.44, -4.99, 44.05], [-2.7, 1.89, 43.76], [-9.8, -3.47, 43.6], [-13.64, -3.73, 43.9], [-11.22, -2.05, 43.65], [-1.24, -0.53, 43.47], [-12.75, -5.1, 43.29], [-9.7, -6.85, 41.83], [-1.32, -0.07, 41.78], [-10.07, -3.47, 41.64], [-12.6, -5.1, 41.55], [-9.48, -6.81, 40.11], [-10.05, -2.91, 40.0], [-5.34, 2.86, 39.85], [-13.9, -3.93, 39.52], [-1.48, -0.02, 39.72], [-8.6, -5.36, 39.7], [-2.84, 1.53, 39.57], [-12.54, -5.35, 39.5], [-11.11, -6.88, 39.26], [-11.07, -4.03, 39.04], [-1.63, 0.02, 37.56], [-12.56, -5.56, 37.34], [-11.12, -7.08, 37.1], [-9.85, -5.49, 37.0], [-4.17, 1.45, 36.94], [-11.23, -3.98, 36.94], [-15.03, -4.23, 36.89], [-12.74, -2.64, 36.84], [-8.12, -5.31, 36.58], [-14.15, -5.63, 36.43], [-11.22, -7.27, 35.09], [-8.07, -4.86, 34.9], [-11.55, -3.98, 34.9], [-13.87, -5.77, 34.71], [-10.96, -7.42, 33.38], [-11.51, -3.52, 33.22], [-12.25, -1.98, 32.96], [-15.43, -4.62, 32.92], [-8.39, -4.86, 32.87], [-9.97, -6.08, 32.86], [-9.77, -3.34, 32.8], [-13.98, -5.97, 32.7], [-1.58, 0.94, 32.46], [-12.51, -4.64, 32.24], [-8.55, -4.81, 30.76], [-3.03, 2.25, 30.54], [-1.6, 0.73, 30.31], [-11.29, -6.17, 30.2], [-10.99, -3.48, 30.03], [-12.65, -4.58, 30.17], [-5.59, 3.52, 30.33], [-14.14, -3.22, 29.83], [-9.58, -5.88, 29.72], [-4.67, 2.2, 29.72], [-1.5, 0.33, 28.23], [-9.62, -5.33, 28.08], [-12.76, -4.7, 28.14], [-4.49, 2.26, 27.98], [-1.37, 0.39, 26.49], [-12.86, -4.07, 26.52], [-13.58, -2.49, 26.4], [-5.81, 3.31, 25.71], [-9.73, -5.45, 25.9], [-11.44, -6.6, 26.05], [-11.21, -3.91, 25.75], [-4.37, 1.96, 26.04], [-8.47, -3.77, 25.73], [-13.9, -5.12, 25.55]], "relaxed_positions_A": [[-7.65, -4.22, 6.86], [-9.74, -2.56, 6.87], [-10.91, -1.65, 6.87], [-10.33, -2.11, 9.51], [-7.06, -4.67, 9.47], [-8.23, -3.75, 9.48], [-11.98, -4.21, 12.19], [-9.74, -2.57, 12.19], [-10.91, -1.65, 12.19], [-10.33, -2.11, 14.87], [-7.06, -4.67, 14.87], [-8.23, -3.75, 14.87], [-11.98, -4.21, 17.55], [-9.74, -2.57, 17.55], [-10.91, -1.65, 17.55], [-10.34, -2.1, 20.22], [-7.1, -4.68, 20.28], [-8.27, -3.78, 20.34], [-12.08, -4.23, 23.02], [-9.86, -2.47, 23.53], [-10.9, -1.71, 22.78], [-8.67, -0.0, 6.86], [-5.41, -2.56, 6.87], [-6.57, -1.65, 6.87], [-5.99, -2.11, 9.51], [-8.08, -0.46, 9.47], [-9.25, 0.46, 9.48], [-7.65, -4.21, 12.19], [-5.41, -2.57, 12.19], [-6.58, -1.65, 12.19], [-5.99, -2.11, 14.87], [-8.08, -0.46, 14.87], [-9.25, 0.46, 14.87], [-7.65, -4.21, 17.55], [-5.41, -2.57, 17.55], [-6.58, -1.65, 17.55], [-6.0, -2.12, 20.24], [-8.12, -0.47, 20.24], [-9.27, 0.45, 20.2], [-7.61, -4.18, 23.01], [-5.43, -2.53, 22.9], [-6.6, -1.64, 22.76], [-4.33, -0.0, 6.86], [-6.43, 1.65, 6.87], [-2.24, -1.65, 6.87], [-7.01, 2.1, 9.51], [-3.75, -0.46, 9.47], [-4.92, 0.46, 9.48], [-8.67, 0.0, 12.19], [-6.43, 1.65, 12.19], [-2.24, -1.65, 12.19], [-7.01, 2.11, 14.87], [-3.75, -0.46, 14.87], [-4.92, 0.46, 14.87], [-8.67, 0.0, 17.55], [-6.43, 1.65, 17.55], [-2.24, -1.65, 17.55], [-7.01, 2.12, 20.24], [-3.77, -0.46, 20.22], [-4.93, 0.46, 20.21], [-8.7, 0.06, 22.89], [-6.46, 1.68, 22.84], [-2.27, -1.62, 22.81], [-5.35, 4.21, 6.86], [-13.06, -6.78, 6.87], [-3.26, 2.56, 6.87], [-2.68, 2.1, 9.51], [-15.73, -4.67, 9.47], [-0.58, 0.46, 9.48], [-4.33, 0.0, 12.19], [-2.09, 1.65, 12.19], [-3.26, 2.57, 12.19], [-2.68, 2.11, 14.87], [-4.77, 3.75, 14.87], [-0.59, 0.46, 14.87], [-4.33, 0.0, 17.55], [-2.09, 1.65, 17.55], [-3.26, 2.57, 17.55], [-2.68, 2.1, 20.24], [-15.72, -4.64, 20.25], [-11.53, -7.93, 20.25], [-4.38, 0.01, 22.84], [-13.07, -6.74, 22.81], [-3.33, 2.51, 22.8], [-11.98, -4.22, 6.86], [-14.08, -2.56, 6.87], [-9.89, -5.86, 6.87], [-9.31, -6.32, 9.51], [-11.4, -4.67, 9.47], [-12.57, -3.75, 9.48], [0.0, 0.0, 12.19], [-14.08, -2.57, 12.19], [-9.89, -5.86, 12.19], [-9.31, -6.32, 14.87], [-11.4, -4.67, 14.87], [-12.57, -3.75, 14.87], [0.0, 0.0, 17.55], [-14.08, -2.57, 17.55], [-9.89, -5.86, 17.55], [-9.3, -6.33, 20.23], [-11.38, -4.65, 20.38], [-12.56, -3.76, 20.3], [-0.05, 0.0, 22.96], [-8.91, -6.6, 22.94], [-9.81, -5.81, 23.83], [-5.71, -3.59, 44.31], [-5.58, -0.82, 43.94], [-4.22, -2.36, 43.78], [-2.94, -0.78, 44.02], [-8.16, -2.33, 43.73], [-4.31, 0.74, 43.57], [-8.14, 0.48, 43.87], [-5.73, 2.16, 43.62], [-6.7, -4.75, 43.44], [-7.26, -0.89, 43.26], [-4.21, -2.64, 41.8], [-6.79, -4.28, 41.75], [-4.57, 0.74, 41.61], [-7.1, -0.89, 41.52], [-3.98, -2.6, 40.08], [-4.55, 1.3, 39.97], [-10.8, -1.36, 39.82], [-8.4, 0.28, 39.49], [-6.94, -4.23, 39.69], [-3.1, -1.15, 39.67], [-8.31, -2.68, 39.54], [-7.04, -1.14, 39.47], [-5.61, -2.66, 39.23], [-5.57, 0.18, 39.01], [-7.09, -4.2, 37.53], [-7.06, -1.35, 37.31], [-5.63, -2.87, 37.08], [-4.35, -1.28, 36.97], [-9.63, -2.77, 36.91], [-5.74, 0.24, 36.91], [-9.54, -0.02, 36.86], [-7.24, 1.57, 36.81], [-2.62, -1.1, 36.55], [-8.65, -1.42, 36.4], [-5.73, -3.06, 35.07], [-2.57, -0.64, 34.87], [-6.05, 0.24, 34.88], [-8.38, -1.56, 34.68], [-5.46, -3.21, 33.35], [-6.01, 0.69, 33.19], [-6.75, 2.23, 32.93], [-9.93, -0.4, 32.89], [-2.89, -0.65, 32.84], [-4.47, -1.87, 32.83], [-4.28, 0.87, 32.77], [-8.48, -1.76, 32.67], [-7.05, -3.28, 32.43], [-7.01, -0.43, 32.21], [-3.05, -0.6, 30.73], [-8.5, -1.96, 30.51], [-7.08, -3.52, 30.28], [-5.81, -1.97, 30.2], [-5.52, 0.75, 30.1], [-7.16, -0.41, 30.1], [-11.02, -0.69, 30.2], [-8.65, 0.93, 29.94], [-4.08, -1.73, 29.81], [-10.1, -2.02, 29.59], [-7.08, -3.85, 28.26], [-4.05, -1.14, 28.18], [-7.23, -0.32, 28.05], [-9.88, -1.97, 27.86], [-6.84, -3.73, 26.54], [-7.3, 0.16, 26.37], [-8.13, 1.7, 26.19], [-11.29, -0.8, 25.77], [-4.28, -1.18, 26.26], [-5.95, -2.24, 26.2], [-5.6, 0.37, 25.72], [-9.91, -2.26, 25.6], [-3.04, 0.42, 25.78], [-8.33, -0.94, 25.48], [-11.19, -7.8, 44.31], [-11.06, -5.04, 43.94], [-9.7, -6.57, 43.78], [-8.42, -4.99, 44.02], [-2.68, 1.89, 43.73], [-9.79, -3.48, 43.57], [-13.62, -3.73, 43.87], [-11.21, -2.06, 43.62], [-1.22, -0.53, 43.44], [-12.74, -5.1, 43.26], [-9.69, -6.85, 41.8], [-1.31, -0.07, 41.75], [-10.05, -3.47, 41.61], [-12.58, -5.1, 41.52], [-9.46, -6.82, 40.08], [-10.03, -2.91, 39.97], [-5.32, 2.85, 39.82], [-13.89, -3.93, 39.49], [-1.46, -0.02, 39.69], [-8.58, -5.36, 39.67], [-2.83, 1.53, 39.54], [-12.52, -5.36, 39.47], [-11.09, -6.88, 39.23], [-11.05, -4.03, 39.01], [-1.61, 0.01, 37.53], [-12.54, -5.56, 37.31], [-11.11, -7.08, 37.08], [-9.83, -5.49, 36.97], [-4.15, 1.45, 36.91], [-11.22, -3.98, 36.91], [-15.02, -4.23, 36.86], [-12.72, -2.64, 36.81], [-8.1, -5.31, 36.55], [-14.13, -5.64, 36.4], [-11.21, -7.27, 35.07], [-8.05, -4.86, 34.87], [-11.54, -3.98, 34.88], [-13.86, -5.77, 34.68], [-10.94, -7.42, 33.35], [-11.49, -3.53, 33.19], [-12.23, -1.98, 32.93], [-15.41, -4.62, 32.89], [-8.37, -4.86, 32.84], [-9.95, -6.08, 32.83], [-9.76, -3.34, 32.77], [-13.96, -5.97, 32.67], [-1.57, 0.93, 32.43], [-12.49, -4.64, 32.21], [-8.53, -4.81, 30.73], [-3.02, 2.25, 30.51], [-1.59, 0.72, 30.26], [-11.27, -6.17, 30.19], [-10.98, -3.47, 30.02], [-12.63, -4.59, 30.11], [-5.56, 3.53, 30.3], [-14.13, -3.23, 29.79], [-9.56, -5.88, 29.7], [-4.65, 2.21, 29.68], [-1.52, 0.31, 28.22], [-9.62, -5.32, 28.06], [-12.72, -4.75, 28.11], [-4.46, 2.26, 27.94], [-1.37, 0.42, 26.49], [-12.81, -4.11, 26.5], [-13.54, -2.52, 26.43], [-5.78, 3.37, 25.71], [-9.72, -5.48, 25.89], [-11.48, -6.52, 26.12], [-11.17, -3.9, 25.73], [-4.36, 2.0, 25.97], [-8.45, -3.76, 25.73], [-13.88, -5.11, 25.51]], "largest_force_eV_per_A": 0.033}, "run_times": ["structure search with the learned potential PET-MAD and D3 (249 atoms): 706 s on 16 vCPUs (AMD EPYC).", "r²SCAN+rVV10 potentials and edges of a bulk crystal in our DFT code, 2 runs (3 to 24 atoms): 4 to 17 s each on 16 vCPUs (Intel Xeon).", "HSE06 band edges of a bulk crystal in our DFT code (3 atoms): 8 s on 16 vCPUs (AMD EPYC).", "HSE06 band edges of a bulk crystal in our DFT code (24 atoms): 19 s on 60 vCPUs (AMD EPYC).", "r²SCAN+rVV10 relaxation of a slab in our DFT code, 3 runs (105 to 249 atoms): 203 to 1,991 s each on 16 vCPUs (Intel Xeon).", "r²SCAN+rVV10 single point of a slab in our DFT code, 3 runs (105 to 249 atoms): 101 to 677 s each on 16 vCPUs (Intel Xeon)."]}